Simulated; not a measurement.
{"formula": "LiLu2OsO6", "space_group": "P2_1/c", "property": "Bader charges", "method": {"name": "r²SCAN, with Bader's analysis of the density", "program": "our DFT code", "known_error": "In our tests on over 100 crystals, our DFT code's and VASP's mean charges of an element differed by 0.01 e in the median, and by about 0.3 e at most, in perchlorates, where our DFT code's match a calculation with all the electrons."}, "notes": ["A Bader charge is not an oxidation state: in a salt it's usually smaller, and in an alloy it also counts how the atoms share the space.", "Our own script averages the atoms' charges, and gives any maximum of the density on a bond between two like atoms of a non-metal or metalloid to those atoms.", "The values leave out spin–orbit coupling.", "The remaining notes are on the crystal's structure and ground state.", "With spin–orbit coupling a gap in r²SCAN is usually too narrow, so it needn't be nearer the real one than the gap without.", "The magnetic orders were compared without spin–orbit coupling, which is strong on Os, and can change which is lowest.", "r²SCAN can choose the wrong magnetic order, or give one to a crystal that really has none."], "caution": "The crystal's structure or ground state is in some doubt; see the notes after the results.", "structure": {"cell": {"a": 5.198, "b": 5.581, "c": 9.09, "beta": 123.21}, "sites": [["Li", "2a", 0, 0, 0], ["Lu", "4e", 0.2177, 0.0773, 0.7449], ["Os", "2d", 0.5, 0, 0.5], ["O", "4e", 0.135, 0.1845, 0.4416], ["O", "4e", 0.252, 0.7047, 0.4275], ["O", "4e", 0.3919, 0.0535, 0.2591]], "relaxed_in": "r²SCAN", "starting_structure": "a guess, made by putting other elements into another crystal's structure, and relaxing or resizing it with learned potentials"}, "values": {"mean_charges_e": {"Li": 0.9, "Lu": 2.22, "Os": 2.26, "O": -1.27}, "mean_basin_volumes_Å3": {"Li": 2.9, "Lu": 11.6, "Os": 10.4, "O": 12.3}}, "ground_state": {"method": "r²SCAN", "program": "our DFT code", "energy_above_hull_meV_per_atom": 0, "magnetic_order": "antiferromagnetic"}, "notes_on_the_results": {"notes": ["The remaining notes are on the crystal's structure and ground state.", "The ground state's band edges weren't searched for again with spin–orbit coupling, so its gap with that may be too wide.", "Without a U, the gap in r²SCAN of a compound with moments on an open d shell can be several times too narrow."]}, "run_times": {"this_property": ["Our DFT code, r²SCAN single point with Bader charges (40 atoms, 96 k-points, spin-polarised): 2.9 min on 16 vCPUs (Intel Xeon)."]}}